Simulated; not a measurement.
{"series": "Pairs of Ca on a site of Ga with a defect on a site of Ga in wurtzite GaN, at the charge -2", "what_changes": "the partner", "about": "These values are gathered from the members' own records, and the series may have further members that aren't given here. A pair of members is compared in the methods that have both. The methods disagree on it if two put it in opposite orders, each by more than any stated margin, and it's otherwise too close to tell if one is within that margin. Signs are counted likewise. A percentage is null where the mean size is within the margin. Agreement between methods doesn't show that they're right.", "quantities": [{"quantity": "the relaxation volume with the Fermi level tied to the valence band's edge, in Å³", "methods_and_checks": ["Plane-wave PAW DFT, from supercells' stresses, with each method on its own lattice. Against measurements, and as a share of their mean size, HSE06 missed the volumes of 12 dopants in Si, Ge, GaAs and diamond by 20% on average, the pressure shifts of 16 levels in Si, Ge, GaAs and InP by 19%, and the traceless dipoles of 6 defects in Si and diamond by 26%, with every clear sign right. Most of those levels' shifts are largely the band's own. No other host was checked, and so no oxide or nitride."], "members": [{"member": "Be on a site of Ga", "note": "In the search this pair lay above its separated parts at every Fermi level, so it isn't bound, and would last only while they can't move.", "HSE06": 4.9, "DD-r²SCAN": 5.1, "r²SCAN": 4.5}, {"member": "Ca on a site of Ga", "note": "In the search this pair lay above its separated parts at every Fermi level, so it isn't bound, and would last only while they can't move.", "HSE06": 22.9, "DD-r²SCAN": 22.7, "r²SCAN": 22.4}, {"member": "Mg on a site of Ga", "note": "In the search this pair lay above its separated parts at every Fermi level, so it isn't bound, and would last only while they can't move.", "HSE06": 14.8, "DD-r²SCAN": 14.6, "r²SCAN": 14.3}, {"member": "Zn on a site of Ga", "note": "In the search this pair lay above its separated parts at every Fermi level, so it isn't bound, and would last only while they can't move.", "HSE06": 13.8, "DD-r²SCAN": 13.6, "r²SCAN": 13.1}], "agreement": {"margin": 0.7, "all methods": {"on_each_member's_sign": {"agree": 4, "disagree": 0}, "on_each_pair's_order": {"agree": 6, "disagree": 0}}, "DD-r²SCAN against HSE06": {"on_each_member's_sign": {"agree": 4, "disagree": 0}, "on_each_pair's_order": {"agree": 6, "disagree": 0}, "mean_difference": -0.1, "mean_absolute_difference_as_percent_of_the_mean_size": 1.4, "mean_absolute_difference_in_changes_between_members_as_percent_of_their_mean_size": 2.2}, "r²SCAN against HSE06": {"on_each_member's_sign": {"agree": 4, "disagree": 0}, "on_each_pair's_order": {"agree": 6, "disagree": 0}, "mean_difference": -0.525, "mean_absolute_difference_as_percent_of_the_mean_size": 3.7, "mean_absolute_difference_in_changes_between_members_as_percent_of_their_mean_size": 1.6}}}]}